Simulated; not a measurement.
{"formula": "FrKTl2Cl8", "space_group": "I-4", "property": "effective masses", "method": {"name": "r²SCAN+rVV10 without spin–orbit coupling or phonons, as the bare bands' conductivity masses, averaged over each edge's carriers at 300 K", "program": "The DFT code and BoltzTraP2 26.3.1"}, "notes": ["A carrier's mass is the harmonic mean over directions.", "The distance to the next band is the least at one k-point, among the states within 0.1 eV of the edge.", "Spin–orbit coupling on its heavy atoms can change the masses markedly.", "Spin–orbit coupling splits a degenerate valence top, and can make the holes' density-of-states mass lighter.", "Coordinates of k are in the reciprocal axes of the conventional cell.", "The remaining notes are on the crystal's structure and ground state.", "Nearly all the compounds of Fr from which the hull is built are copies of like elements' compounds, so a missing competing phase is likelier than usual.", "The gap of a halide in r²SCAN+rVV10 is typically 25 to 35% too narrow, by our tests."], "caution": "Some of these results are doubtful; see the notes after them.", "structure": {"cell": {"a": 7.186, "c": 15.408}, "sites": [["Fr", "2a", 0, 0, 0], ["K", "2c", 0, 0.5, 0.25], ["Tl", "2b", 0, 0, 0.5], ["Tl", "2d", 0, 0.5, 0.75], ["Cl", "8g", 0.1504, 0.2359, 0.4081], ["Cl", "8g", 0.1823, 0.7287, 0.8325]], "relaxed_in": "r²SCAN+rVV10", "starting_structure": "a guess, made by putting other elements into another crystal's structure, with its cell estimated from like compounds, by learned potentials and a fit to DFT's volumes"}, "values": {"electron_mass_mₑ": 0.83, "electron_masses_by_direction_mₑ": {"in the ab plane": 0.79, "along c": 0.92}, "electron_density_of_states_mass_mₑ": 0.78, "effective_density_of_conduction_states_at_300_K_per_cm3": 1.7e+19, "conduction_bottom_at": "Γ", "distance_to_the_next_conduction_band_eV": 0.58, "hole_mass_mₑ": 12, "hole_masses_by_direction_mₑ": {"in the ab plane": 9.9, "along c": 25}, "hole_density_of_states_mass_mₑ": 19, "effective_density_of_valence_states_at_300_K_per_cm3": 2.1e+21, "valence_top_at": "Γ", "distance_to_the_next_valence_band_eV": 0.0}, "ground_state": {"method": "r²SCAN+rVV10", "program": "dft", "energy_above_hull_meV_per_atom": 40, "magnetic_order": "none"}, "notes_on_the_results": {"notes": ["Two bands meet at the valence top, to within 5 meV.", "With spin–orbit coupling the valence top is at a point near k = (0.33, 0.08, 0), so the holes' masses may differ from these."], "on_the_method": {"known_error": "We have no test on bands as narrow as its holes', whose masses depend strongly on the functional, and whose real carriers often hop as small polarons, while in our tests the electrons' masses of 12 semiconductors were 8% off HSE06's."}}, "run_times": {"this_property": ["r²SCAN+rVV10 single point with band energies, 2 runs (12 atoms, 32 k-points): 1.8 min (bands at 1 k-point) and 2.1 min (bands at 24 k-points) on 4 vCPUs (Intel Xeon).", "r²SCAN+rVV10 single point with band energies, 4 runs (12 atoms, 32 k-points): from 66 s (bands at 154 k-points) to 2.0 min (bands at 320 k-points) on 16 vCPUs (Intel Xeon), summing to 5.8 min.", "BoltzTraP2, band interpolation and Boltzmann transport (12 atoms, 10 bands, 292 irreducible k-points): 6 s on 4 vCPUs (AMD EPYC).", "Together these used 1.8 vCPU-hours."]}}